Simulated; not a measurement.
{"series": "Pairs of Si on a site of C with a defect on a site of Si in 4H-SiC, at the charge +3", "what_changes": "the partner", "about": "These values are gathered from the members' own records, and the series may have further members that aren't given here. A pair of members is compared in the methods that have both. The methods disagree on it if two put it in opposite orders, each by more than any stated margin, and it's otherwise too close to tell if one is within that margin. Signs are counted likewise. A percentage is null where the mean size is within the margin. Agreement between methods doesn't show that they're right.", "quantities": [{"quantity": "the relaxation volume with the Fermi level tied to the conduction band's edge, in Å³"}]}